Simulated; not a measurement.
{"formula": "Ba5Sb2O10", "space_group": "Cmc2_1", "property": "orbital make-up of the electronic states", "method": {"name": "r²SCAN, with Löwdin's projections of the states", "program": "our DFT code", "known_error": "In our tests on 61 crystals, our DFT code and VASP agreed within 0.05 eV on a centre and 1 point on a share nine times in ten, but another choice of orbitals often changes a share by 10 to 60% of itself, and typically moves a centre by 0.1 eV, or by 0.3 for an early metal's d and 0.7 for a metal's p."}, "notes": ["Our DFT code projects the states on free atoms' orbitals, made orthogonal by Löwdin's method, and our own script averages over energy, so counts and shares are approximate.", "A shell's centre is the mean energy of the middle 80% of its filled states, over all its element's atoms, and its marks are the means around their 10% and 90% points. Its count includes its share of the bonds, so a formally empty shell has one too.", "What a shell has below the lowest energy that is counted, as in the 2s bands of N, O and F, is left out, so its count can be short.", "Energies are from the valence-band top, and states are counted down to −12 eV, or −17 for Ba 5p and Sb 5s. A shell may have gaps between its marks, so its centre is a mean and needn't be a level. Weight in a distant band can pull a mark far out, and the centre too.", "The shares of the highest filled and the lowest empty state are means over any states that are degenerate with them. Those within 0.3 eV can differ, since a flatter band nearby can outweigh that state.", "The empty d shell of Ba is projected on for the shares, and not for the counts.", "The d shell of Ba is wide enough to take in part of the neighbours' states, so its weight in the filled states can be too high.", "These states are calculated without spin–orbit coupling, which would split Ba 5p and Sb 5p.", "The remaining notes are on the crystal's structure and ground state.", "The gap in r²SCAN is typically 20 to 30% too narrow, by our tests."], "caution": "Some of these results are doubtful; see the notes after them.", "structure": {"cell": {"a": 6.085, "b": 10.578, "c": 18.121}, "sites": [["Ba", "4a", 0, 0.0019, 0], ["Ba", "4a", 0, 0.0066, 0.2619], ["Ba", "4a", 0, 0.3175, 0.1107], ["Ba", "4a", 0, 0.3294, 0.8813], ["Ba", "4a", 0, 0.3406, 0.6514], ["Sb", "4a", 0, 0.3304, 0.4596], ["Sb", "4a", 0, 0.3422, 0.3015], ["O", "4a", 0, 0.0682, 0.1305], ["O", "4a", 0, 0.1937, 0.3743], ["O", "4a", 0, 0.4806, 0.5205], ["O", "4a", 0, 0.4933, 0.7548], ["O", "8b", 0.2154, 0.4075, 0.3836], ["O", "8b", 0.2323, 0.2403, 0.5099], ["O", "8b", 0.2423, 0.2755, 0.2444]], "relaxed_in": "r²SCAN", "starting_structure": "a guess, made by putting other elements into another crystal's structure, and relaxing or resizing it with learned potentials"}, "values": {"filled_shells": {"Ba 5p": {"electrons_per_atom": 5.9, "centre_eV": -11.15, "lower_mark_eV": -11.7, "upper_mark_eV": -10.0}, "Sb 5s": {"electrons_per_atom": 0.7, "centre_eV": -7.71, "lower_mark_eV": -8.9, "upper_mark_eV": -7.1}, "Sb 5p": {"electrons_per_atom": 1.1, "centre_eV": -4.44, "lower_mark_eV": -5.9, "upper_mark_eV": -3.6}, "O 2p": {"electrons_per_atom": 5.2, "centre_eV": -2.13, "lower_mark_eV": -5.2, "upper_mark_eV": -0.6}}, "shares_within_0.3_eV_of_the_valence_band_top_percent": {"O 2p": 83, "Ba 5d": 10, "the rest": 6}, "shares_within_0.3_eV_of_the_conduction_band_bottom_percent": {"O 2p": 17, "Ba 5d": 15, "Sb 5s": 11, "the rest": 56}, "shares_of_the_highest_filled_state_percent": {"O 2p": 83, "Ba 5d": 10, "the rest": 7}, "shares_of_the_lowest_empty_state_percent": {"O 2p": 14, "Ba 5d": 13, "Sb 5s": 10, "the rest": 62}}, "ground_state": {"method": "r²SCAN", "program": "our DFT code", "energy_above_hull_meV_per_atom": 0, "magnetic_order": "none"}, "notes_on_the_results": {"notes": ["The highest energy at which Ba 5p holds most of the states is −10.15 eV, and the next band begins 2.15 eV above that.", "The rest of the states lies in shells that aren't named, such as most elements' outer s, or in no orbital, as between the atoms. At the conduction-band bottom it is so large that the named shells are a poor description. Most metals' empty p shells aren't projected on, so their neighbours' counts and shares take in part of that weight."]}, "run_times": {"this_property": ["Our DFT code, r²SCAN single point with density of states, 2 runs (34 atoms, 75 k-points, 363-point k-mesh for the density of states): 2.7 to 3.0 min each on 16 vCPUs (AMD EPYC).", "Of these, the runs added for the analysis of the shells (methods run: r²SCAN) used 47 vCPU-minutes.", "Of these, the runs added for the analysis of the band edges (methods run: r²SCAN) used 43 vCPU-minutes.", "A calculation may also rest on runs that weren't added for it."]}}